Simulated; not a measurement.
{"subject": "Diffusion of Ti along the Σ5 (210)[001] symmetric tilt boundary of Ir (fcc)", "series": ["Solutes and the host's own atoms diffusing along the Σ5 (210)[001] symmetric tilt boundary of Ir (fcc), in which the moving element changes", "Diffusion of Ti along grain boundaries of Ir (fcc), in which the boundary changes", "Diffusion of Ti along the Σ5 (210)[001] symmetric tilt boundary of metals, in which the host changes"], "method": "Plane-wave PAW r²SCAN, at a cutoff of 570 eV, with no spin–orbit coupling, zero-point energy, tunnelling or entropy. The periodic cell has 150 sites and one defect, 8.6 Å from its images. Its size is fixed, as are the atoms at its second boundary, 13.3 Å away. The perfect crystal's cell has 108 sites, and meshes that are about as dense. A learned potential proposed the defect's forms and the hops between them, some of several atoms at once, within about 4.5 Å of the boundary. An optimiser of ours then relaxed on r²SCAN's forces the forms that might be lowest, and the forms and saddles of the lowest routes, aiming at 0.03 eV/Å, on 5 k-points and with a Gaussian smearing of 0.25 eV. Those runs had no spin. It passed by those of the host's hops that the potential, corrected by the case's DFT results, put about 0.3 eV or more under their route's top. Hops in which atoms pass from site to site in a ring round the cell were left out. Each relaxed hop was traced from end to end, in steps that move no atom by more than about 1 Å, so a short one may have no points but its ends and its top. No frequencies were calculated. Each energy is a single point on 25 k-points, with a search for lower electronic states, extrapolated from a smearing of 0.15 eV. There the program solves a few k-points and interpolates to the rest, and the search's trials take a coarser mesh. The other methods are such single points on r²SCAN's deciding structures, on 25 k-points, scaled to their own volume of Ir: PBEsol (330 eV, lengths × 0.9959) and RPBE (330 eV, lengths × 1.011). Lengths, charges and moments are r²SCAN's. A route is a chain of hops that carries Ti on without end, at least partly along the named direction, and its migration barrier is its highest point over that defect's lowest form. A guest and its vacancy or extra atom travel together, within about half the cell's width, so routes on which they part are left out. Each activation energy counts from the lowest state in its own cell, so where the boundary binds the mover it can have a higher one than the crystal and still carry more. An activation energy adds the cost of forming that defect from the lowest state of Ti in the same cell, with the host's atoms taken from or given to the perfect crystal.", "known_errors": "In random cases without a gap, a second search, twice as hard and on another potential, changed the easiest direction's value by 0.03 eV on average (2% of the mean value), and by over 0.1 eV in 4 of 32, and the other direction's by 0.02 eV on average (1% of the mean value), and by over 0.1 eV in 3 of 32. In tests, mostly of metals' grain boundaries, a new search in a cell of about twice the area changed the easiest direction's value by 0.15 eV on average (8% of the mean value), and by over 0.1 eV in 7 of 12, and the other direction's by 0.13 eV on average (6% of the mean value), and by over 0.1 eV in 3 of 11. One ordered boundary or interface at 0 K isn't a real one, which is more disordered and has many routes.", "lab_check": "This sort missed its lab check, of activation energies in metals. Differences between guests in one metal were off by 0.41 eV, or 148% of their measured size. Differences between metals' self-diffusion were off by 0.50 eV, or 54% of their measured size. Most guests' measurements are of the triple product, which includes segregation, and were compared with the route's top over the guest in the perfect crystal. The median of three of our higher-energy boundaries stood for a polycrystal. Each was taken in its easiest direction, though a real polycrystal needs the harder ones too.", "clean_boundary": {"method": "r²SCAN", "crystal": "fcc", "sigma": 5, "disorientation_deg": 36.87, "energy_J_m2": 1.634, "excess_volume_A": 0.4, "work_of_separation_J_m2": 5.07, "roomiest_hole_radius_A": 2.25, "roomiest_hole_radius_in_the_bulk_A": 1.92, "repeat_in_coincidence_cells": 1, "found_by": "A search of 5,099 trials on interatomic potentials, ranked by the learned PET-MAD, varied the grains' slide, the boundary's number of atoms and its repeat, at the crystal's composition. r²SCAN relaxed the lowest candidates, and this is the lowest of those that ended soundly, or the simplest that ties with it."}, "in_the_perfect_crystal": [{"defect": "Ti on a site", "searched": {"PET-MAD": {"starts": 5, "forms": 1}, "r²SCAN": {"forms": 1}}, "forms": [{"form": "A", "Ti": {"neighbours_A": {"Ir": [2.7, 2.7, 2.7, 2.7, 2.7, 2.71, 2.71, 2.71, 2.71, 2.71, 2.71, 2.71]}, "next_atom_beyond_those_A": 3.83, "Voronoi_volume_A3": 14.0, "from_the_nearest_Ir_site_A": 0.0, "Bader_charge_e": 1.62}, "over_the_lowest_form_eV": {"r²SCAN": 0.0}}], "lowest_form_over_the_lowest_state_of_Ti_here_eV": {"r²SCAN": 0.0, "PBEsol": 0.0, "RPBE": 0.0}}, {"defect": "Ti in place of Ir, with one Ir vacancy", "searched": {"PET-MAD": {"starts": 20, "forms": 6, "paths": 14}, "r²SCAN": {"forms": 5, "paths": 3, "further_tops_looked_at": 3}}, "forms": [{"form": "A", "Ti": {"neighbours_A": {"Ir": [2.68, 2.68, 2.68, 2.68, 2.71, 2.71, 2.71, 2.72, 2.73, 2.73, 2.73, 2.78]}, "next_atom_beyond_those_A": 3.8, "Voronoi_volume_A3": 14.1, "from_the_nearest_Ir_site_A": 0.05, "Bader_charge_e": 1.63}, "emptiest_Ir_site_before_it_was_emptied": {"neighbours_A": {"Ir": [2.72, 2.72, 2.72, 2.72, 2.72, 2.72, 2.72, 2.72, 2.72, 2.72, 2.72, 2.72]}, "next_atom_beyond_those_A": 3.84, "Voronoi_volume_A3": 14.2}, "nearest_atom_to_that_site_now_A": 2.68, "Ti_to_that_A": 5.38, "over_the_lowest_form_eV": {"r²SCAN": 0.0}}, {"form": "B", "Ti": {"neighbours_A": {"Ir": [2.7, 2.7, 2.7, 2.7, 2.71, 2.71, 2.71, 2.71, 2.71, 2.71, 2.71, 2.71]}, "next_atom_beyond_those_A": 3.83, "Voronoi_volume_A3": 14.0, "from_the_nearest_Ir_site_A": 0.0, "Bader_charge_e": 1.62}, "emptiest_Ir_site_before_it_was_emptied": {"neighbours_A": {"Ir": [2.72, 2.72, 2.72, 2.72, 2.72, 2.72, 2.72, 2.72, 2.72, 2.72, 2.72, 2.72]}, "next_atom_beyond_those_A": 3.84, "Voronoi_volume_A3": 14.2}, "nearest_atom_to_that_site_now_A": 2.66, "Ti_to_that_A": 7.19, "over_the_lowest_form_eV": {"r²SCAN": 0.06}}, {"form": "C", "Ti": {"neighbours_A": {"Ir": [2.7, 2.7, 2.7, 2.7, 2.7, 2.7, 2.7, 2.71, 2.71, 2.71, 2.73, 2.73]}, "next_atom_beyond_those_A": 3.83, "Voronoi_volume_A3": 14.0, "from_the_nearest_Ir_site_A": 0.0, "Bader_charge_e": 1.62}, "emptiest_Ir_site_before_it_was_emptied": {"neighbours_A": {"Ir": [2.72, 2.72, 2.72, 2.72, 2.72, 2.72, 2.72, 2.72, 2.72, 2.72, 2.72, 2.72]}, "next_atom_beyond_those_A": 3.84, "Voronoi_volume_A3": 14.2}, "nearest_atom_to_that_site_now_A": 2.67, "Ti_to_that_A": 4.71, "over_the_lowest_form_eV": {"r²SCAN": 0.2}}, {"form": "D", "Ti": {"neighbours_A": {"Ir": [2.66, 2.66, 2.66, 2.66, 2.69, 2.69, 2.75, 2.75, 2.75, 2.75, 2.79]}, "next_atom_beyond_those_A": 3.73, "Voronoi_volume_A3": 15.3, "from_the_nearest_Ir_site_A": 0.1, "Bader_charge_e": 1.62}, "emptiest_Ir_site_before_it_was_emptied": {"neighbours_A": {"Ir": [2.72, 2.72, 2.72, 2.72, 2.72, 2.72, 2.72, 2.72, 2.72, 2.72, 2.72, 2.72]}, "next_atom_beyond_those_A": 3.84, "Voronoi_volume_A3": 14.2}, "nearest_atom_to_that_site_now_A": 2.62, "Ti_to_that_A": 2.62, "over_the_lowest_form_eV": {"r²SCAN": 0.29}}], "lowest_form_over_the_lowest_state_of_Ti_here_eV": {"r²SCAN": 1.58, "PBEsol": 1.83, "RPBE": 1.5}, "main_hops": [{"hop": 1, "between_forms": ["D", "D"], "atoms_that_move_A": [["Ti", 2.52]], "Ti_at_the_top": {"neighbours_A": {"Ir": [2.44, 2.45, 2.45, 2.45]}, "next_atom_beyond_those_A": 2.96, "Voronoi_volume_A3": 17.6, "Bader_charge_e": 1.63}, "top_over_its_two_ends_eV": {"r²SCAN": [1.57, 1.57]}, "top_over_the_lowest_form_eV": {"r²SCAN": 1.87}}, {"hop": 2, "between_forms": ["A", "C"], "atoms_that_move_A": [["Ir", 2.66]], "Ir_at_the_top": {"neighbours_A": {"Ir": [2.47, 2.49, 2.49, 2.52, 2.88, 2.88, 2.92, 2.93]}, "next_atom_beyond_those_A": 3.58, "Voronoi_volume_A3": 17.7, "Bader_charge_e": 0.09}, "top_over_its_two_ends_eV": {"r²SCAN": [2.79, 2.6]}, "top_over_the_lowest_form_eV": {"r²SCAN": 2.79}}, {"hop": 3, "between_forms": ["C", "D"], "atoms_that_move_A": [["Ir", 2.66]], "Ir_at_the_top": {"neighbours_A": {"Ir": [2.48, 2.49, 2.49, 2.51, 2.85, 2.9, 2.93, 2.97]}, "next_atom_beyond_those_A": 3.52, "Voronoi_volume_A3": 17.7, "Bader_charge_e": 0.06}, "top_over_its_two_ends_eV": {"r²SCAN": [2.66, 2.56]}, "top_over_the_lowest_form_eV": {"r²SCAN": 2.86}}], "lowest_route_in_any_direction": {"hops_in_a_repeat": 7, "repeat_A": 2.72, "highest_hop": 3, "migration_barrier_eV": {"r²SCAN": 2.86, "PBEsol": 2.97, "RPBE": 2.66}}}, {"defect": "Ti as an interstitial, or on a site beside an interstitial Ir atom", "not_calculated": "The learned potential put this defect's forms, and any routes that it found, over 1 eV above another's."}], "at_the_boundary": [{"defect": "Ti on a site", "searched": {"PET-MAD": {"starts": 26, "forms": 10}, "r²SCAN": {"forms": 6}}, "forms": [{"form": "A", "Ti": {"height_A": 2.66, "neighbours_A": {"Ir": [2.58, 2.58, 2.68, 2.68, 2.7, 2.74, 2.75, 2.75, 2.76, 2.76, 2.8, 2.86]}, "next_atom_beyond_those_A": 3.72, "Voronoi_volume_A3": 14.2, "from_the_nearest_Ir_site_A": 0.1, "Bader_charge_e": 1.62}, "over_the_lowest_form_eV": {"r²SCAN": 0.0}}], "lowest_form_over_the_lowest_state_of_Ti_here_eV": {"r²SCAN": 0.0, "PBEsol": 0.0, "RPBE": 0.0}}, {"defect": "Ti in place of Ir, with one Ir vacancy", "searched": {"PET-MAD": {"starts": 224, "forms": 223, "paths": 919}, "r²SCAN": {"forms": 37, "paths": 19, "further_tops_looked_at": 36}}, "forms": [{"form": "A", "Ti": {"height_A": 0.63, "neighbours_A": {"Ir": [2.7, 2.72, 2.72, 2.79, 2.83, 2.84, 2.84, 2.84, 3.03]}, "next_atom_beyond_those_A": 3.53, "Voronoi_volume_A3": 19.2, "from_the_nearest_Ir_site_A": 0.54, "Bader_charge_e": 1.66}, "emptiest_Ir_site_before_it_was_emptied": {"height_A": 1.23, "neighbours_A": {"Ir": [2.41, 2.62, 2.62, 2.63, 2.64, 2.69, 2.69, 2.81, 2.87, 2.87]}, "next_atom_beyond_those_A": 3.68, "Voronoi_volume_A3": 15.0}, "nearest_atom_to_that_site_now_A": 1.86, "Ti_to_that_A": 1.86, "over_the_lowest_form_eV": {"r²SCAN": 0.0}}, {"form": "B", "Ti": {"height_A": 0.71, "neighbours_A": {"Ir": [2.69, 2.73, 2.73, 2.79, 2.82, 2.83, 2.83, 2.84, 3.02]}, "next_atom_beyond_those_A": 3.57, "Voronoi_volume_A3": 19.2, "from_the_nearest_Ir_site_A": 0.53, "Bader_charge_e": 1.66}, "emptiest_Ir_site_before_it_was_emptied": {"height_A": 1.17, "neighbours_A": {"Ir": [2.41, 2.62, 2.62, 2.62, 2.64, 2.69, 2.69, 2.83, 2.85, 2.85]}, "next_atom_beyond_those_A": 3.68, "Voronoi_volume_A3": 14.9}, "nearest_atom_to_that_site_now_A": 1.88, "Ti_to_that_A": 1.88, "over_the_lowest_form_eV": {"r²SCAN": 0.01}}, {"form": "C", "Ti": {"height_A": 1.53, "neighbours_A": {"Ir": [2.62, 2.64, 2.7, 2.72, 2.74, 2.74, 2.79, 2.93, 3.02, 3.03]}, "next_atom_beyond_those_A": 3.32, "Voronoi_volume_A3": 17.3, "from_the_nearest_Ir_site_A": 0.35, "Bader_charge_e": 1.65}, "emptiest_Ir_site_before_it_was_emptied": {"height_A": 1.17, "neighbours_A": {"Ir": [2.41, 2.62, 2.62, 2.62, 2.64, 2.69, 2.69, 2.83, 2.85, 2.85]}, "next_atom_beyond_those_A": 3.68, "Voronoi_volume_A3": 14.9}, "nearest_atom_to_that_site_now_A": 2.19, "Ti_to_that_A": 2.46, "over_the_lowest_form_eV": {"r²SCAN": 0.08}}, {"form": "D", "Ti": {"height_A": 1.69, "neighbours_A": {"Ir": [2.63, 2.64, 2.68, 2.68, 2.75, 2.75, 2.84, 2.91, 2.91, 2.91]}, "next_atom_beyond_those_A": 3.41, "Voronoi_volume_A3": 16.9, "from_the_nearest_Ir_site_A": 0.23, "Bader_charge_e": 1.64}, "emptiest_Ir_site_before_it_was_emptied": {"height_A": 1.23, "neighbours_A": {"Ir": [2.41, 2.62, 2.62, 2.63, 2.64, 2.69, 2.69, 2.81, 2.87, 2.87]}, "next_atom_beyond_those_A": 3.68, "Voronoi_volume_A3": 15.0}, "nearest_atom_to_that_site_now_A": 2.19, "Ti_to_that_A": 2.5, "over_the_lowest_form_eV": {"r²SCAN": 0.22}}, {"form": "E", "Ti": {"height_A": 1.21, "neighbours_A": {"Ir": [2.36, 2.59, 2.59, 2.59, 2.65, 2.69, 2.71, 2.75, 2.91, 2.93]}, "next_atom_beyond_those_A": 3.69, "Voronoi_volume_A3": 14.8, "from_the_nearest_Ir_site_A": 0.08, "Bader_charge_e": 1.59}, "emptiest_Ir_site_before_it_was_emptied": {"height_A": 1.23, "neighbours_A": {"Ir": [2.41, 2.62, 2.62, 2.63, 2.64, 2.69, 2.69, 2.81, 2.87, 2.87]}, "next_atom_beyond_those_A": 3.68, "Voronoi_volume_A3": 15.0}, "nearest_atom_to_that_site_now_A": 2.21, "Ti_to_that_A": 4.64, "over_the_lowest_form_eV": {"r²SCAN": 0.47}}, {"form": "F", "Ti": {"height_A": 1.26, "neighbours_A": {"Ir": [2.38, 2.55, 2.55, 2.64, 2.65, 2.77, 2.79, 2.91, 3.02]}, "next_atom_beyond_those_A": 3.56, "Voronoi_volume_A3": 17.2, "from_the_nearest_Ir_site_A": 0.18, "Bader_charge_e": 1.61}, "emptiest_Ir_site_before_it_was_emptied": {"height_A": 1.9, "neighbours_A": {"Ir": [2.63, 2.69, 2.69, 2.73, 2.74, 2.74, 2.75, 2.77, 2.77, 2.8, 2.8]}, "next_atom_beyond_those_A": 3.74, "Voronoi_volume_A3": 15.5}, "nearest_atom_to_that_site_now_A": 2.52, "Ti_to_that_A": 2.52, "over_the_lowest_form_eV": {"r²SCAN": 0.75}}, {"form": "G", "Ti": {"height_A": 1.01, "neighbours_A": {"Ir": [2.39, 2.65, 2.66, 2.68, 2.68, 2.69, 2.74, 2.76, 2.91, 2.99]}, "next_atom_beyond_those_A": 3.7, "Voronoi_volume_A3": 15.5, "from_the_nearest_Ir_site_A": 0.26, "Bader_charge_e": 1.61}, "emptiest_Ir_site_before_it_was_emptied": {"height_A": 1.23, "neighbours_A": {"Ir": [2.41, 2.62, 2.62, 2.63, 2.64, 2.69, 2.69, 2.81, 2.87, 2.87]}, "next_atom_beyond_those_A": 3.68, "Voronoi_volume_A3": 15.0}, "nearest_atom_to_that_site_now_A": 1.98, "Ti_to_that_A": 5.07, "host_atoms_well_off_their_sites": 1, "over_the_lowest_form_eV": {"r²SCAN": 1.15}}, {"form": "H", "Ti": {"height_A": 1.25, "neighbours_A": {"Ir": [2.37, 2.53, 2.53, 2.59, 2.72, 2.75, 2.79, 2.92, 2.93]}, "next_atom_beyond_those_A": 3.23, "Voronoi_volume_A3": 15.5, "from_the_nearest_Ir_site_A": 0.14, "Bader_charge_e": 1.59}, "emptiest_Ir_site_before_it_was_emptied": {"height_A": 1.23, "neighbours_A": {"Ir": [2.41, 2.62, 2.62, 2.63, 2.64, 2.69, 2.69, 2.81, 2.87, 2.87]}, "next_atom_beyond_those_A": 3.68, "Voronoi_volume_A3": 15.0}, "nearest_atom_to_that_site_now_A": 1.8, "Ti_to_that_A": 4.62, "host_atoms_well_off_their_sites": 1, "over_the_lowest_form_eV": {"r²SCAN": 1.17}}], "lowest_form_over_the_lowest_state_of_Ti_here_eV": {"r²SCAN": 1.28, "PBEsol": 1.32, "RPBE": 1.15}, "main_hops": [{"hop": 1, "between_forms": ["one that isn't listed", "one that isn't listed"], "atoms_that_move_A": [["Ir", 2.74]], "Ir_at_the_top": {"height_A": 1.11, "neighbours_A": {"Ir": [2.46, 2.54, 2.59, 2.6, 2.73, 2.89, 3.11]}, "next_atom_beyond_those_A": 3.23, "Voronoi_volume_A3": 18.5, "Bader_charge_e": -0.01}, "top_over_the_lowest_form_eV": {"r²SCAN": 1.6}}, {"hop": 2, "between_forms": ["H", "D"], "atoms_that_move_A": [["Ti", 2.38], ["Ir", 1.85]], "Ti_at_the_top": {"height_A": 1.36, "neighbours_A": {"Ir": [2.46, 2.49, 2.5, 2.52, 2.57, 2.74]}, "next_atom_beyond_those_A": 3.08, "Voronoi_volume_A3": 16.4, "Bader_charge_e": 1.6}, "top_over_its_two_ends_eV": {"r²SCAN": [0.45, 1.4]}, "top_over_the_lowest_form_eV": {"r²SCAN": 1.62}}, {"hop": 3, "between_forms": ["E", "F"], "atoms_that_move_A": [["Ir", 2.49]], "Ir_at_the_top": {"height_A": 1.19, "neighbours_A": {"Ti": [2.51], "Ir": [2.51, 2.57, 2.57, 2.58, 2.61]}, "next_atom_beyond_those_A": 3.05, "Voronoi_volume_A3": 16.9, "Bader_charge_e": -0.23}, "top_over_its_two_ends_eV": {"r²SCAN": [1.22, 0.94]}, "top_over_the_lowest_form_eV": {"r²SCAN": 1.69}}, {"hop": 4, "between_forms": ["B", "G"], "atoms_that_move_A": [["Ir", 2.2], ["Ir", 2.0], ["Ti", 1.72]], "Ti_at_the_top": {"height_A": 0.69, "neighbours_A": {"Ir": [2.66, 2.69, 2.74, 2.77, 2.78, 2.8, 2.81, 2.83, 2.85, 2.97]}, "next_atom_beyond_those_A": 3.67, "Voronoi_volume_A3": 17.5, "Bader_charge_e": 1.65}, "top_over_its_two_ends_eV": {"r²SCAN": [1.87, 0.73]}, "top_over_the_lowest_form_eV": {"r²SCAN": 1.88}}], "lowest_route_along_[001]": {"highest_hop": 3, "migration_barrier_eV": {"r²SCAN": 1.69, "PBEsol": 1.79, "RPBE": 1.58}}, "lowest_route_along_[1-20]": {"hops_in_a_repeat": 17, "repeat_A": {"[001]": 1.92, "[1-20]": 4.3}, "highest_hop": 4, "migration_barrier_eV": {"r²SCAN": 1.88, "PBEsol": 1.98, "RPBE": 1.74}}}, {"defect": "Ti as an interstitial, or on a site beside an interstitial Ir atom", "searched": {"PET-MAD": {"starts": 148, "forms": 26, "paths": 304}, "r²SCAN": {"forms": 5, "paths": 3, "further_tops_looked_at": 4}}, "forms": [{"form": "A", "Ti": {"height_A": 2.66, "neighbours_A": {"Ir": [2.68, 2.68, 2.71, 2.77, 2.77, 2.78, 2.78, 2.78, 2.78, 2.79, 2.86, 2.91, 3.0]}, "next_atom_beyond_those_A": 3.7, "Voronoi_volume_A3": 14.9, "from_the_nearest_Ir_site_A": 0.16, "Bader_charge_e": 1.64}, "Ir_atom_farthest_off_a_site": {"height_A": 0.15, "neighbours_A": {"Ir": [2.38, 2.45, 2.53, 2.53, 2.56, 2.56, 2.62, 2.76, 2.76], "Ti": [2.91]}, "next_atom_beyond_those_A": 3.39, "Voronoi_volume_A3": 13.2, "from_the_nearest_Ir_site_A": 2.05}, "Ti_to_that_A": 2.91, "host_atoms_well_off_their_sites": 1, "over_the_lowest_form_eV": {"r²SCAN": 0.0}}, {"form": "B", "Ti": {"height_A": 2.6, "neighbours_A": {"Ir": [2.68, 2.68, 2.72, 2.76, 2.76, 2.78, 2.78, 2.79, 2.79, 2.8, 2.86, 2.93, 2.99]}, "next_atom_beyond_those_A": 3.7, "Voronoi_volume_A3": 14.9, "from_the_nearest_Ir_site_A": 0.16, "Bader_charge_e": 1.64}, "Ir_atom_farthest_off_a_site": {"height_A": 0.08, "neighbours_A": {"Ir": [2.38, 2.45, 2.53, 2.53, 2.56, 2.56, 2.62, 2.76, 2.76], "Ti": [2.93]}, "next_atom_beyond_those_A": 3.37, "Voronoi_volume_A3": 13.2, "from_the_nearest_Ir_site_A": 2.04}, "Ti_to_that_A": 2.93, "host_atoms_well_off_their_sites": 1, "over_the_lowest_form_eV": {"r²SCAN": 0.05}}, {"form": "C", "Ti": {"height_A": 0.02, "neighbours_A": {"Ir": [2.76, 2.78, 2.78, 2.79, 2.82, 2.86, 2.87, 2.91, 2.95, 2.96, 2.98, 3.01, 3.02]}, "next_atom_beyond_those_A": 3.72, "Voronoi_volume_A3": 17.0, "from_the_nearest_Ir_site_A": 0.1, "Bader_charge_e": 1.63}, "Ir_atom_farthest_off_a_site": {"height_A": 0.1, "neighbours_A": {"Ir": [2.39, 2.42, 2.52, 2.53, 2.53, 2.55, 2.6, 2.76], "Ti": [2.78]}, "next_atom_beyond_those_A": 3.07, "Voronoi_volume_A3": 13.1, "from_the_nearest_Ir_site_A": 2.1}, "Ti_to_that_A": 2.78, "host_atoms_well_off_their_sites": 1, "over_the_lowest_form_eV": {"r²SCAN": 0.39}}, {"form": "D", "Ti": {"height_A": 0.19, "neighbours_A": {"Ir": [2.33, 2.43, 2.47, 2.48, 2.5, 2.54, 2.54, 2.82, 2.82, 2.9]}, "next_atom_beyond_those_A": 3.31, "Voronoi_volume_A3": 12.7, "from_the_nearest_Ir_site_A": 2.09, "Bader_charge_e": 1.5}, "over_the_lowest_form_eV": {"r²SCAN": 0.61}}], "lowest_form_over_the_lowest_state_of_Ti_here_eV": {"r²SCAN": 1.74, "PBEsol": 1.74, "RPBE": 1.52}, "main_hops": [{"hop": 1, "between_forms": ["D", "C"], "atoms_that_move_A": [["Ti", 2.72], ["Ir", 2.66]], "Ti_at_the_top": {"height_A": 0.03, "neighbours_A": {"Ir": [2.32, 2.46, 2.46, 2.5, 2.51]}, "next_atom_beyond_those_A": 2.94, "Voronoi_volume_A3": 15.5, "Bader_charge_e": 1.57}, "top_over_its_two_ends_eV": {"r²SCAN": [0.92, 1.14]}, "top_over_the_lowest_form_eV": {"r²SCAN": 1.53}}, {"hop": 2, "between_forms": ["D", "C"], "atoms_that_move_A": [["Ir", 2.59], ["Ti", 2.3]], "Ti_at_the_top": {"height_A": 0.03, "neighbours_A": {"Ir": [2.31, 2.45, 2.45, 2.62, 2.62, 2.81, 2.82]}, "next_atom_beyond_those_A": 3.11, "Voronoi_volume_A3": 15.3, "Bader_charge_e": 1.56}, "top_over_its_two_ends_eV": {"r²SCAN": [1.27, 1.5]}, "top_over_the_lowest_form_eV": {"r²SCAN": 1.89}}], "lowest_route_along_[001]": {"hops_in_a_repeat": 3, "repeat_A": {"[001]": 3.85, "[1-20]": 0.0}, "highest_hop": 1, "migration_barrier_eV": {"r²SCAN": 1.53, "PBEsol": 1.61, "RPBE": 1.44}}, "lowest_route_along_[1-20]": {"hops_in_a_repeat": 2, "repeat_A": {"[001]": 1.92, "[1-20]": 4.3}, "highest_hop": 2, "migration_barrier_eV": {"r²SCAN": 1.89, "PBEsol": 1.9, "RPBE": 1.74}}}], "result": {"in the perfect crystal": {"carried_in_r²SCAN_by": "Ti in place of Ir, with one Ir vacancy", "activation_energy_eV": {"r²SCAN": 4.43, "PBEsol": 4.8, "RPBE": 4.15}}, "along [001]": {"carried_in_r²SCAN_by": "Ti in place of Ir, with one Ir vacancy", "activation_energy_eV": {"r²SCAN": 2.97, "PBEsol": 3.11, "RPBE": 2.72}}, "along [1-20]": {"carried_in_r²SCAN_by": "Ti in place of Ir, with one Ir vacancy", "activation_energy_eV": {"r²SCAN": 3.16, "PBEsol": 3.3, "RPBE": 2.88}}, "segregation_energy_eV_negative_if_bound": {"r²SCAN": -0.12, "PBEsol": -0.12, "RPBE": -0.11}, "easiest_top_over_the_lowest_state_in_the_perfect_crystal_eV": {"r²SCAN": 2.85, "PBEsol": 2.99, "RPBE": 2.62}, "easiest_direction_less_the_perfect_crystal_eV": {"r²SCAN": -1.46, "PBEsol": -1.68, "RPBE": -1.43}, "agreement": "The methods agree on the sign. In r²SCAN, PBEsol and RPBE the activation energy is lower along the boundary. They span 0.25 eV, or 15% of the largest.", "with_the_segregation_energy_counted": {"about": "That difference plus the segregation energy is the change in the activation energy of the flux of Ti, while it's dilute and in equilibrium with the perfect crystal. A strongly bound one soon fills its sites, and then gains less.", "easiest_direction_less_the_perfect_crystal_eV": {"r²SCAN": -1.58, "PBEsol": -1.8, "RPBE": -1.54}, "agreement": "The methods agree on the sign. In r²SCAN, PBEsol and RPBE that flux has a lower activation energy along the boundary. They span 0.26 eV, or 14% of the largest."}, "log10_rates": {"about": "The common logarithm of (kT/h) exp(−E/kT), per second, with that activation energy as E. The prefactor is assumed, and entropies and correlation are left out, so it may be off by a few powers of ten.", "at_100_C": {"easiest direction": {"r²SCAN": -27.2, "PBEsol": -29.1, "RPBE": -23.8, "spread": 5.3}, "perfect crystal": {"r²SCAN": -46.9, "PBEsol": -51.9, "RPBE": -43.2, "spread": 8.7}}, "at_400_C": {"easiest direction": {"r²SCAN": -9.1, "PBEsol": -10.1, "RPBE": -7.2, "spread": 2.9}, "perfect crystal": {"r²SCAN": -20.0, "PBEsol": -22.8, "RPBE": -17.9, "spread": 4.9}}}}, "structures": {"of": "Ti in place of Ir, with one Ir vacancy, at the boundary, relaxed in r²SCAN", "cell_A": [[9.6125, 4.2988, 0.0], [0.0, 8.5976, 0.0], [0.0, 0.0, 26.6006]], "boundary_at_z_A": 13.3, "symbols": "Ir Ir Ir Ir Ir Ir Ir Ir Ir Ir Ir Ir Ir Ir Ir Ir Ir Ir Ir Ir Ir Ir Ir Ir Ir Ir Ir Ir Ir Ir Ir Ir Ir Ir Ir Ir Ir Ir Ir Ir Ir Ir Ir Ir Ir Ir Ir Ir Ir Ir Ir Ir Ir Ir Ir Ir Ir Ir Ir Ir Ir Ir Ir Ir Ir Ir Ir Ir Ir Ir Ir Ir Ir Ir Ir Ir Ir Ir Ir Ir Ir Ir Ir Ir Ir Ir Ir Ir Ir Ir Ir Ir Ir Ir Ir Ir Ir Ir Ir Ir Ir Ir Ir Ir Ir Ir Ir Ir Ir Ir Ir Ir Ir Ir Ir Ir Ir Ir Ir Ir Ir Ir Ir Ir Ir Ir Ir Ir Ir Ir Ir Ir Ir Ir Ir Ir Ir Ir Ir Ir Ir Ir Ir Ir Ir Ir Ir Ir Ti", "lowest_form_A": [[3.84, 0.48, 1.17], [3.84, 3.02, 1.84], [3.84, 3.0, 24.7], [3.84, 0.45, 25.37], [1.92, 2.21, 26.58], [5.77, 4.78, 1.17], [5.77, 7.32, 1.84], [5.77, 7.3, 24.7], [5.77, 4.75, 25.37], [3.84, 6.51, 26.58], [7.69, 9.08, 1.17], [7.69, 11.62, 1.84], [7.69, 11.59, 24.7], [7.69, 9.05, 25.37], [5.77, 10.81, 26.58], [9.61, 4.78, 1.17], [9.61, 7.32, 1.84], [9.61, 7.3, 24.7], [9.61, 4.75, 25.37], [7.69, 6.51, 26.58], [11.54, 9.08, 1.17], [11.54, 11.62, 1.84], [11.54, 11.59, 24.7], [11.54, 9.05, 25.37], [9.61, 10.81, 26.58], [1.92, 1.3, 2.76], [1.92, 3.86, 3.65], [3.84, 2.16, 4.47], [1.92, 0.44, 5.34], [1.92, 3.03, 6.26], [3.84, 1.31, 7.03], [3.84, 3.89, 7.96], [1.92, 2.19, 8.86], [3.84, 0.48, 9.62], [3.79, 3.04, 10.6], [1.92, 1.33, 11.42], [3.91, 2.07, 13.29], [1.92, 1.29, 15.11], [3.78, 3.02, 15.91], [3.84, 0.45, 16.92], [1.92, 2.16, 17.69], [3.84, 3.86, 18.58], [3.84, 1.29, 19.51], [1.92, 3.0, 20.28], [1.92, 0.41, 21.2], [3.84, 2.13, 22.07], [1.92, 3.83, 22.88], [1.92, 1.27, 23.78], [3.84, 5.6, 2.76], [3.84, 8.16, 3.65], [5.77, 6.46, 4.47], [3.85, 4.74, 5.35], [3.85, 7.32, 6.25], [5.78, 5.62, 7.04], [5.76, 8.19, 7.93], [3.84, 6.46, 8.82], [5.77, 4.76, 9.61], [5.77, 7.32, 10.5], [3.85, 5.6, 11.42], [3.87, 8.16, 12.07], [5.79, 6.4, 13.28], [3.87, 8.13, 14.47], [3.84, 5.58, 15.08], [5.78, 7.31, 16.05], [5.76, 4.73, 16.92], [3.84, 6.43, 17.71], [5.77, 8.17, 18.61], [5.77, 5.58, 19.5], [3.85, 7.29, 20.28], [3.85, 4.71, 21.19], [5.77, 6.43, 22.07], [3.84, 8.13, 22.88], [3.84, 5.57, 23.77], [5.77, 9.9, 2.76], [5.77, 12.46, 3.66], [7.69, 10.76, 4.47], [5.76, 9.03, 5.34], [5.76, 11.62, 6.24], [7.68, 9.91, 7.04], [7.69, 12.49, 7.93], [5.75, 10.77, 8.8], [7.69, 9.06, 9.61], [7.69, 11.62, 10.5], [5.77, 9.91, 11.4], [5.76, 12.45, 12.06], [7.66, 10.7, 13.28], [5.77, 12.42, 14.47], [5.78, 9.88, 15.15], [7.68, 11.61, 16.05], [7.7, 9.03, 16.92], [5.77, 10.74, 17.75], [7.69, 12.47, 18.61], [7.68, 9.88, 19.5], [5.76, 11.59, 20.3], [5.77, 9.01, 21.2], [7.69, 10.73, 22.07], [5.77, 12.43, 22.89], [5.77, 9.88, 23.78], [7.69, 5.6, 2.76], [7.69, 8.16, 3.65], [9.61, 6.46, 4.47], [7.69, 4.74, 5.34], [7.7, 7.32, 6.24], [9.62, 5.61, 7.03], [9.62, 8.2, 7.96], [7.7, 6.48, 8.8], [9.62, 4.78, 9.62], [9.67, 7.34, 10.59], [7.69, 5.61, 11.4], [7.7, 8.15, 12.06], [9.55, 6.37, 13.29], [7.69, 8.12, 14.47], [7.68, 5.59, 15.15], [9.68, 7.32, 15.92], [9.62, 4.75, 16.92], [7.69, 6.44, 17.75], [9.62, 8.16, 18.58], [9.62, 5.59, 19.51], [7.7, 7.29, 20.3], [7.69, 4.71, 21.2], [9.61, 6.43, 22.07], [7.69, 8.14, 22.89], [7.69, 5.58, 23.78], [9.61, 9.9, 2.76], [9.61, 12.46, 3.66], [11.54, 10.75, 4.49], [9.61, 9.03, 5.35], [9.61, 11.61, 6.25], [11.54, 9.9, 7.06], [11.54, 12.49, 7.94], [9.62, 10.76, 8.82], [11.54, 9.06, 9.7], [11.54, 11.61, 10.55], [9.6, 9.9, 11.42], [9.59, 12.46, 12.07], [11.54, 10.74, 13.27], [9.59, 12.43, 14.47], [9.62, 9.88, 15.08], [11.54, 11.57, 16.0], [11.54, 9.02, 16.82], [9.62, 10.73, 17.71], [11.54, 12.46, 18.6], [11.54, 9.88, 19.48], [9.61, 11.59, 20.28], [9.61, 9.01, 21.19], [11.54, 10.72, 22.05], [9.61, 12.43, 22.88], [9.61, 9.87, 23.78], [1.92, 3.82, 13.93]], "top_of_the_easiest_route_A": [[3.84, 0.48, 1.17], [3.84, 3.02, 1.84], [3.84, 3.0, 24.7], [3.84, 0.45, 25.37], [1.92, 2.21, 26.58], [5.77, 4.78, 1.17], [5.77, 7.32, 1.84], [5.77, 7.3, 24.7], [5.77, 4.75, 25.37], [3.84, 6.51, 26.58], [7.69, 9.08, 1.17], [7.69, 11.62, 1.84], [7.69, 11.59, 24.7], [7.69, 9.05, 25.37], [5.77, 10.81, 26.58], [9.61, 4.78, 1.17], [9.61, 7.32, 1.84], [9.61, 7.3, 24.7], [9.61, 4.75, 25.37], [7.69, 6.51, 26.58], [11.54, 9.08, 1.17], [11.54, 11.62, 1.84], [11.54, 11.59, 24.7], [11.54, 9.05, 25.37], [9.61, 10.81, 26.58], [1.93, 1.3, 2.76], [1.94, 3.85, 3.65], [3.86, 2.14, 4.49], [1.93, 0.42, 5.35], [1.94, 3.0, 6.26], [3.87, 1.28, 7.06], [3.87, 3.88, 7.94], [1.95, 2.14, 8.84], [3.87, 0.4, 9.68], [3.86, 2.94, 10.5], [1.94, 1.31, 11.42], [3.84, 2.13, 13.19], [1.86, 3.83, 14.33], [1.91, 1.33, 15.05], [3.81, 3.04, 15.97], [3.81, 0.46, 16.86], [1.9, 2.17, 17.7], [3.82, 3.89, 18.58], [3.82, 1.3, 19.5], [1.9, 3.01, 20.28], [1.9, 0.43, 21.2], [3.83, 2.14, 22.07], [1.91, 3.84, 22.88], [1.92, 1.28, 23.78], [3.85, 5.59, 2.76], [3.86, 8.15, 3.66], [5.78, 6.45, 4.46], [3.86, 4.73, 5.34], [3.87, 7.31, 6.25], [5.8, 5.6, 7.04], [5.8, 8.16, 7.94], [3.88, 6.45, 8.84], [5.8, 4.73, 9.6], [5.8, 7.32, 10.51], [3.88, 6.71, 12.11], [6.07, 6.42, 13.29], [3.78, 8.18, 14.26], [3.81, 5.63, 14.96], [5.7, 7.35, 15.99], [5.72, 4.78, 16.92], [3.81, 6.47, 17.7], [5.73, 8.19, 18.61], [5.75, 5.61, 19.51], [3.82, 7.31, 20.28], [3.83, 4.72, 21.19], [5.76, 6.44, 22.08], [3.83, 8.14, 22.88], [3.84, 5.58, 23.78], [5.77, 9.9, 2.76], [5.78, 12.45, 3.65], [7.7, 10.75, 4.46], [5.79, 9.02, 5.34], [5.79, 11.6, 6.24], [7.71, 9.89, 7.04], [7.71, 12.48, 7.91], [5.81, 10.73, 8.79], [7.75, 9.04, 9.62], [7.71, 11.61, 10.49], [5.81, 9.89, 11.38], [5.77, 12.42, 12.03], [7.67, 10.71, 13.27], [5.76, 12.48, 14.44], [5.72, 9.91, 15.06], [7.64, 11.63, 16.06], [7.64, 9.07, 16.94], [5.72, 10.76, 17.71], [7.66, 12.49, 18.61], [7.67, 9.9, 19.51], [5.74, 11.61, 20.28], [5.75, 9.02, 21.2], [7.68, 10.74, 22.08], [5.76, 12.44, 22.88], [5.76, 9.88, 23.78], [7.7, 5.6, 2.75], [7.7, 8.15, 3.65], [9.62, 6.45, 4.46], [7.7, 4.72, 5.33], [7.72, 7.3, 6.24], [9.63, 5.6, 7.03], [9.64, 8.17, 7.93], [7.72, 6.45, 8.8], [9.64, 4.74, 9.61], [9.7, 7.31, 10.58], [7.71, 5.58, 11.39], [7.76, 8.13, 12.05], [9.6, 6.39, 13.28], [7.67, 8.17, 14.48], [7.67, 5.6, 15.2], [9.58, 7.32, 16.02], [9.6, 4.77, 16.95], [7.65, 6.47, 17.74], [9.6, 8.19, 18.6], [9.59, 5.61, 19.51], [7.67, 7.31, 20.29], [7.68, 4.72, 21.2], [9.6, 6.44, 22.08], [7.68, 8.14, 22.89], [7.68, 5.58, 23.78], [9.62, 9.89, 2.76], [9.62, 12.45, 3.65], [11.55, 10.74, 4.47], [9.63, 9.02, 5.34], [9.63, 11.6, 6.25], [11.56, 9.9, 7.03], [11.56, 12.46, 7.95], [9.65, 10.73, 8.8], [11.58, 9.01, 9.63], [11.58, 11.62, 10.51], [9.66, 9.88, 11.42], [9.63, 12.45, 12.06], [11.29, 10.84, 13.44], [9.52, 12.48, 14.49], [9.53, 9.9, 15.16], [11.51, 11.64, 16.01], [11.52, 9.07, 16.87], [9.59, 10.77, 17.73], [11.52, 12.5, 18.61], [11.51, 9.9, 19.49], [9.59, 11.61, 20.29], [9.6, 9.02, 21.2], [11.52, 10.74, 22.07], [9.6, 12.44, 22.89], [9.61, 9.88, 23.78], [2.66, 4.52, 12.09]]}, "run_times": ["search for forms and paths on the learned potential PET-MAD, 21 runs (107 to 151 atoms): 2 to 2,551 s each on 8 vCPUs (AMD EPYC, Intel Xeon).", "search for forms and paths on the learned potential PET-MAD, 2 runs (149 to 151 atoms): 3,619 to 4,198 s each on 16 vCPUs (AMD EPYC).", "force constants on the learned potential PET-MAD, from which DFT's optimiser starts, 25 runs (149 to 151 atoms): 42 to 186 s each on 8 vCPUs (AMD EPYC, Intel Xeon).", "r²SCAN relaxations of forms, paths and saddles in the DFT code, 30 runs (149 to 151 atoms): 17 to 180 s each on one H100.", "r²SCAN single point, with a search for lower electronic states, in the DFT code, 27 runs (107 to 151 atoms): 44 to 95 s each on one H100.", "PBEsol stresses of the perfect crystal, for its lattice, in the DFT code (1 atoms): 5 s on 16 vCPUs (AMD EPYC).", "PBEsol single point, with a search for lower electronic states, in the DFT code, 9 runs (149 to 151 atoms): 24 to 34 s each on one H100.", "RPBE stresses of the perfect crystal, for its lattice, in the DFT code (1 atoms): 5 s on 16 vCPUs (AMD EPYC).", "RPBE single point, with a search for lower electronic states, in the DFT code, 9 runs (149 to 151 atoms): 26 to 36 s each on one H100.", "r²SCAN single point, with a search for lower electronic states, in the DFT code, 2 runs (108 to 150 atoms): 49 to 64 s each on one H200.", "PBEsol single point, with a search for lower electronic states, in the DFT code (150 atoms): 23 s on one H200.", "RPBE single point, with a search for lower electronic states, in the DFT code (150 atoms): 28 s on one H200.", "r²SCAN relaxations of forms, paths and saddles in the DFT code, 10 runs (107 to 108 atoms): 241 to 1,097 s each on 8 vCPUs (AMD EPYC, AMD EPYC 9755).", "PBEsol single point, with a search for lower electronic states, in the DFT code, 5 runs (107 to 108 atoms): 218 to 411 s each on 8 vCPUs (AMD EPYC, AMD EPYC 9755, Intel Xeon).", "RPBE single point, with a search for lower electronic states, in the DFT code, 5 runs (107 to 108 atoms): 221 to 551 s each on 8 vCPUs (AMD EPYC, AMD EPYC 9755, Intel Xeon)."]}